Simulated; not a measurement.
{"formula": "SrAu2S4", "space_group": "I4_1/a", "property": "Bader charges", "method": {"name": "r²SCAN, with Bader's analysis of the density", "program": "our DFT code", "known_error": "In our tests on over 100 crystals, our DFT code's and VASP's mean charges of an element differed by 0.01 e in the median, and by about 0.3 e at most, in perchlorates, where our DFT code's match a calculation with all the electrons."}, "notes": ["A Bader charge is not an oxidation state: in a salt it's usually smaller, and in an alloy it also counts how the atoms share the space.", "Our own script averages the atoms' charges, and gives any maximum of the density on a bond between two like atoms of a non-metal or metalloid to those atoms.", "The values leave out spin–orbit coupling."], "structure": {"origin_choice": 2, "cell": {"a": 7.261, "c": 12.067}, "sites": [["Sr", "4a", 0, 0.25, 0.125], ["Au", "8d", 0, 0, 0.5], ["S", "16f", 0.1467, 0.0317, 0.3251]], "relaxed_in": "r²SCAN", "starting_structure": "a guess, made by putting other elements into another crystal's structure, and relaxing or resizing it with learned potentials"}, "values": {"mean_charges_e": {"Sr": 1.56, "Au": 0.43, "S": -0.61}, "mean_basin_volumes_Å3": {"Sr": 18.4, "Au": 20.6, "S": 24.9}}, "ground_state": {"method": "r²SCAN", "program": "our DFT code", "energy_above_hull_meV_per_atom": 0, "magnetic_order": "none"}, "notes_on_the_results": {"notes": ["The remaining notes are on the crystal's structure and ground state.", "At its size, the gap in r²SCAN is typically 20 to 40% too narrow, by our tests, and can be under half the real one."]}, "run_times": {"this_property": ["Our DFT code, r²SCAN single point with Bader charges (14 atoms, 5×5×5 k-mesh): 31 s on 4 vCPUs (AMD EPYC)."]}}